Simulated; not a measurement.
{"property": "binding of a point defect to a dislocation", "host": "Au", "host_structure": "fcc", "dislocation": "1/2⟨110⟩ edge dislocation", "burgers_vector": "1/2⟨110⟩, 2.89 Å long", "line": "⟨112⟩", "glide_plane": "{111}", "defect": "interstitial O", "series": ["Interstitials at the 1/2⟨110⟩ edge dislocation in Au, by defect", "Interstitial O at the dislocations of Au, by dislocation", "Interstitial O at the 1/2⟨110⟩ edge dislocation in fcc elements, by host"], "definition": "The defect's energy in the perfect crystal less that at its best place found at the core, each over the same cell without it, so that a positive value means attraction. The defect is defined by the atoms added and removed, and may take any shape.", "cell": "A periodic cell of 744 atoms, 10.0 Å long along the line, has two straight dislocations of opposite sign. Each lies 26 Å from the nearest other, and the cell was strained to cancel its mean normal stresses across the line, which leaves shear stresses of up to 0.5 GPa. Like dislocations repeat every 45 Å on a glide plane, which makes a split or spread core narrower than a lone one. One dislocation takes the defect.", "method": "Plane-wave PAW DFT in our DFT code, at 0 K, with no vibrations or spin–orbit coupling. Every run has a cutoff of 330 eV (the middle of its fade, and below the program's default for many elements), with our DFT code's larger frozen core for Au, and Gaussian smearing of 0.25 eV. PBEsol relaxed the structures, at its own lattice. The values in r²SCAN and RPBE are single points on those, scaled to each one's own volume. Each supercell's energy follows our DFT code's search for lower electronic states, magnetic ones included. The reference is a perfect supercell of 288 atoms with the same length along the line. Forces are under 0.02 eV/Å, with the atoms over 12 Å across the line from the defect held, on a 1×1×2 k-mesh that is shifted by a quarter step. Half-shifted meshes of 2×2×6 and 3×3×6 in the two cells, run from the same moments with no new search, change PBEsol's binding by -0.06 eV, which is added to each method's value. They also decide between places within 0.08 eV.", "search": "At the core the learned potential PET-MAD made 72 relaxations, from unlike hollows and other places and from random leaps. DFT relaxed 4 structures: the lowest of those. The perfect crystal was searched likewise, with 2 in DFT.", "known_errors": "This kind of calculation narrowly missed its check against measurements. r²SCAN gave 9 of 13 bindings within a factor of 1.5 (median error 18%), while H in Al, N in Fe, O in Ta and Ag in Al were 36 to 70% too weak. Differences between like cases had 13 of 16 signs right, but a median error of 53%, where 50% was allowed. That covers only the hosts Al, Fe, Ni, Cu, Ag, Ta and W. In a test with embedded-atom potentials, this cell bound a vacancy 16% more strongly in Al and 26% more strongly in Cu than a cell over twice as wide. In 5 DFT repeats, a line at least half as long again changed the binding by 0.015 eV (3%) on average. In 11 random cases, a search twice as wide and from another seed changed none by over 0.03 eV (3%). On nine bindings in Al, Cu, Mo and W, eight of them in smaller cells, r²SCAN in VASP differed by 0.012 eV (2%) on average, and by at most 0.035 eV (9%). On 27 in Al, Nb and Ta it differed by 0.029 eV (4%) on average, and most for Fe, whose moments differed too: by 0.12 eV (14%) in Ta, and by 0.23 eV in Nb, where our DFT code found no binding. In 58 tests of r²SCAN, PBEsol and RPBE on small cells, these settings gave forces within 0.5% of those at 600 eV with the default cores.", "binding_energy_eV": {"PBEsol": 0.62, "r²SCAN": 0.55, "RPBE": 0.47}, "agreement": "All find attraction. They span 0.15 eV, or 27% of their mean size.", "by_place": {"about": "PBEsol's binding at each unlike place that it relaxed, on the relaxations' mesh, plus the finer meshes' change of the best place's binding. So the other rows can be 0.1 eV off.", "columns": ["x from the core's middle (Å)", "y", "the clean site's volume (% over the crystal's)", "nearest atoms", "binding (eV)"], "rows": [[1.6, 1.6, 3.0, "5 Au at 2.21–2.58 Å", 0.62], [-6.3, 1.8, 2.3, "4 Au at 2.17–2.21 Å", 0.53], [4.7, 1.0, 1.8, "4 Au at 2.14–2.25 Å", 0.46], [1.6, 0.9, 1.6, "5 Au at 2.14–2.61 Å", 0.34]]}, "structures_in_PBEsol": {"about": "Of the main states. Atoms are given in Å from the guest, with z along the line, and at the core y normal to {111}. The crystal's nearest neighbours are 2.89 Å apart. An interstitial's clean site is the six nearest atoms of the clean cell. A Löwdin charge depends on its basis, and suits only a comparison of the two places.", "clean_core": {"atoms_unlike_the_crystal's_by_common_neighbour_analysis_in_5.00_ang_of_line": {"hcp": 10, "other": 9}}, "at_the_core": {"ang_from_the_core's_middle": 2.2, "side": "away from the extra half-plane (stretched)", "clean_site's_Voronoi_volume_percent_over_the_crystal's": 3.0, "nearest_atoms": "5 Au at 2.21–2.58 Å", "host_atoms_that_moved_over_0.3_bonds": 0, "Lowdin_charge_e": -0.9, "moment_added_to_the_cell_muB": 0.0, "atoms": ["O 0.00 0.00 0.00", "Au -0.18 -0.13 2.20", "Au -0.09 2.21 -0.07", "Au 1.97 -0.17 -1.03", "Au -2.03 -0.14 -0.96", "Au -0.23 -2.55 0.35", "Au -0.01 -0.13 -3.27", "Au 1.13 -2.55 -2.12", "Au 1.48 2.13 2.43", "Au 3.16 -0.07 1.67", "Au 2.51 -2.51 0.46", "Au 1.51 2.13 -2.58", "Au -3.22 -0.08 1.78", "Au -1.65 2.18 2.49", "Au -1.59 -2.54 -2.19", "Au -1.62 2.11 -2.59", "Au 3.02 2.20 -0.06", "Au -3.17 2.19 -0.02", "Au -2.97 -2.49 0.36", "Au 1.15 -2.52 2.89", "Au -1.61 -2.49 2.84"]}, "in_the_perfect_crystal": {"nearest_atoms": "4 Au at 2.12–2.13 Å", "host_atoms_that_moved_over_0.3_bonds": 0, "Lowdin_charge_e": -0.91, "moment_added_to_the_cell_muB": 0.0, "atoms": ["O 0.00 0.00 0.00", "Au -0.02 0.71 -1.99", "Au 1.73 0.70 0.99", "Au -1.74 0.70 0.99", "Au -0.01 -2.13 0.01", "Au -0.01 0.60 3.30", "Au 2.88 0.59 -1.66", "Au 1.43 -1.77 -2.50", "Au 2.88 -1.78 0.01", "Au -0.01 2.95 1.65", "Au -1.44 -1.77 -2.50", "Au 1.45 -1.77 2.50", "Au 1.44 2.95 -0.84", "Au -2.90 0.59 -1.65", "Au -1.46 2.95 -0.84", "Au -2.89 -1.78 0.02", "Au -1.45 -1.77 2.50"]}}, "run_times": ["PBEsol relaxation of the host alone in the dipole's cell, with a search for lower electronic states, in our DFT code (744 atoms): 308 s on one H100.", "a search of a defect's sites and shapes, with the learned potential PET-MAD, 2 runs (288 to 744 atoms): 222 to 322 s each on 16 vCPUs (Intel Xeon).", "PBEsol relaxation of the defect in the dipole's cell, with a search for lower electronic states, in our DFT code, 4 runs (745 atoms): 243 to 262 s each on one H100.", "PBEsol single point of the host alone in the dipole's cell, on a finer mesh, in our DFT code (744 atoms): 249 s on one H100.", "PBEsol single point of the defect in the dipole's cell, on a finer mesh, in our DFT code (745 atoms): 252 s on one H100.", "r²SCAN single point of the defect in the dipole's cell, with a search for lower electronic states, in our DFT code (745 atoms): 344 s on one H100.", "r²SCAN single point of the host alone in the dipole's cell, with a search for lower electronic states, in our DFT code (744 atoms): 338 s on one H100.", "RPBE single point of the defect in the dipole's cell, with a search for lower electronic states, in our DFT code (745 atoms): 205 s on one H100.", "RPBE single point of the host alone in the dipole's cell, with a search for lower electronic states, in our DFT code (744 atoms): 200 s on one H100.", "PBEsol relaxation of the host alone in the perfect supercell, with a search for lower electronic states, in our DFT code (288 atoms): 30 s on one H100.", "PBEsol relaxation of the defect in the perfect supercell, with a search for lower electronic states, in our DFT code, 2 runs (289 atoms): 35 to 36 s each on one H100.", "PBEsol single point of the host alone in the perfect supercell, on a finer mesh, in our DFT code (288 atoms): 30 s on one H100.", "PBEsol single point of the defect in the perfect supercell, on a finer mesh, in our DFT code (289 atoms): 40 s on one H100.", "r²SCAN single point of the defect in the perfect supercell, with a search for lower electronic states, in our DFT code (289 atoms): 46 s on one H100.", "r²SCAN single point of the host alone in the perfect supercell, with a search for lower electronic states, in our DFT code (288 atoms): 42 s on one H100.", "RPBE single point of the defect in the perfect supercell, with a search for lower electronic states, in our DFT code (289 atoms): 29 s on one H100.", "RPBE single point of the host alone in the perfect supercell, with a search for lower electronic states, in our DFT code (288 atoms): 31 s on one H100."]}